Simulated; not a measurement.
{"formula": "CuGaTiSe3", "space_group": "Cmcm", "property": "orbital make-up of the electronic states", "method": {"name": "r²SCAN, with Löwdin's projections of the states", "program": "our DFT code", "known_error": "In our tests on 61 crystals, our DFT code and VASP agreed within 0.05 eV on a centre and 1 point on a share nine times in ten, but another choice of orbitals often changes a share by 10 to 60% of itself, and typically moves a centre by 0.1 eV, or by 0.3 for an early metal's d and 0.7 for a metal's p."}, "notes": ["Our DFT code projects the states on free atoms' orbitals, made orthogonal by Löwdin's method, and our own script averages over energy, so counts and shares are approximate.", "A shell's centre is the mean energy of the middle 80% of its filled states, over all its element's atoms, and its marks are the means around their 10% and 90% points. Its count includes its share of the bonds, so a formally empty shell has one too.", "Energies are from the Fermi level, and states are counted down to −12 eV, or −17 for Ga 4s, Ga 4p, Ti 3d and Se 4p. A shell may have gaps between its marks, so its centre is a mean and needn't be a level. Weight in a distant band can pull a mark far out, and the centre too.", "Densities of states are of both spins, and are converged to about 5%, except beside narrow peaks and in dips. Those at the Fermi level are averaged over about 0.1 eV, so beside a steep edge they take in its tail.", "The rest of the states lies in shells that aren't named, such as most elements' outer s, or in no orbital, as between the atoms. Most metals' empty p shells aren't projected on, so their neighbours' counts and shares take in part of that weight.", "These states are calculated without spin–orbit coupling, which would split Se 4p.", "The remaining notes are on the crystal's structure and ground state.", "r²SCAN puts Cu's and Ag's filled d levels too high, so such a compound's gap is typically 0.6 to 1.1 eV too narrow, and can close."], "structure": {"cell": {"a": 3.686, "b": 13.524, "c": 9.799}, "sites": [["Ga", "4c", 0, 0.242, 0.25], ["Cu", "4c", 0, 0.5349, 0.25], ["Ti", "4a", 0, 0, 0], ["Se", "4c", 0, 0.923, 0.25], ["Se", "8f", 0, 0.3685, 0.5495]], "relaxed_in": "r²SCAN", "starting_structure": "a guess, made by putting other elements into a known structure and scaling its cell"}, "values": {"filled_shells": {"Ga 4s": {"electrons_per_atom": 1.8, "centre_eV": -4.49, "lower_mark_eV": -6.9, "upper_mark_eV": -1.3}, "Ga 4p": {"electrons_per_atom": 1.1, "centre_eV": null, "lower_mark_eV": null, "upper_mark_eV": -1.7}, "Cu 3d": {"electrons_per_atom": 9.6, "centre_eV": -3.09, "lower_mark_eV": -4.5, "upper_mark_eV": -1.5}, "Ti 3d": {"electrons_per_atom": 2.7, "centre_eV": -2.94, "lower_mark_eV": -7.0, "upper_mark_eV": -0.9}, "Se 4p": {"electrons_per_atom": 4.6, "centre_eV": -3.59, "lower_mark_eV": -5.9, "upper_mark_eV": -1.2}}, "states_at_the_fermi_level_per_eV_per_atom": 0.073, "mean_states_per_eV_per_atom_in_ranges_from_the_fermi_level": {"−1.5 to 0 eV": 0.42, "−0.3 to 0 eV": 0.068, "0 to 0.3 eV": 0.25, "0 to 1.5 eV": 0.69}, "shares_at_the_fermi_level_percent": {"Ti 3d": 67, "Se 4p": 20, "Cu 3d": 5, "Ga 4p": 2, "Ga 4s": 1, "the rest": 4}, "states_at_the_fermi_level_per_eV_per_atom_of_its_element": {"Ga 4s": 0.005, "Ga 4p": 0.008, "Cu 3d": 0.024, "Ti 3d": 0.3, "Se 4p": 0.03}}, "ground_state": {"method": "r²SCAN", "program": "our DFT code", "energy_above_hull_meV_per_atom": 168, "magnetic_order": "none"}, "notes_on_the_results": {"notes": ["Part of Ga 4p lies far down, among the s bands, which pull its lower mark down to −13.9 eV, and can pull its centre too, which comes out at −5.84 eV, so neither is given as a value.", "Within 1.5 eV of the Fermi level the density of states, per eV and atom and averaged over about 0.1 eV, is highest (1.46) at +0.95 eV. It stays above half of that from +0.38 to +1.13 eV. Within 1.5 eV of the Fermi level it is lowest (0.048) at −0.10 eV."]}, "run_times": {"this_property": ["Our DFT code, r²SCAN single point with density of states (12 atoms, 400 k-points, 2,268-point k-mesh for the density of states): 62 s on 16 vCPUs (AMD EPYC)."]}}